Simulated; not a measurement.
{"formula": "Cs4CuSb2Br12", "space_group": "C2/m", "property": "Bader charges", "method": {"name": "r²SCAN+U+rVV10 (U = 3 eV on Cu), with Bader's analysis of the density", "program": "our DFT code", "known_error": "In our tests on over 100 crystals, our DFT code's and VASP's mean charges of an element differed by 0.01 e in the median, and by about 0.3 e at most, in perchlorates, where our DFT code's match a calculation with all the electrons."}, "notes": ["Sites are numbered by element in the order of the structure's list, and are given only where an element's atoms differ by 0.05 e or more.", "A Bader charge is not an oxidation state: in a salt it's usually smaller, and in an alloy it also counts how the atoms share the space.", "Our own script averages the atoms' charges, and gives any maximum of the density on a bond between two like atoms of a non-metal or metalloid to those atoms.", "Electrons between the atoms, as in an electride, count as an atom's unless the density has a maximum there.", "The values leave out spin–orbit coupling."], "caution": "The crystal's structure or ground state is in some doubt; see the notes after the results.", "structure": {"cell": {"a": 13.467, "b": 7.597, "c": 13.454, "beta": 111.24}, "sites": [["Cs", "4i", 0.1231, 0, 0.3728], ["Cs", "4i", 0.3737, 0, 0.1232], ["Cu", "2a", 0, 0, 0], ["Sb", "4i", 0.2502, 0, 0.7449], ["Br", "4i", 0.1262, 0, 0.8735], ["Br", "4i", 0.3741, 0, 0.6249], ["Br", "8j", 0.116, 0.2347, 0.1169], ["Br", "8j", 0.1274, 0.2494, 0.625]], "relaxed_in": "r²SCAN+U+rVV10 (U = 3 eV on Cu)", "starting_structure": "a guess, made by putting other elements into another crystal's structure, and relaxing or resizing it with learned potentials"}, "values": {"mean_charges_e": {"Cs": 0.86, "Cu": 0.67, "Sb": 1.44, "Br": -0.58}, "charges_of_unlike_sites_e": {"Br1": -0.63, "Br2": -0.59, "Br3": -0.59, "Br4": -0.55}, "mean_basin_volumes_Å3": {"Cs": 37.9, "Cu": 12.4, "Sb": 19.3, "Br": 36.6}}, "ground_state": {"method": "r²SCAN+U+rVV10", "program": "our DFT code", "energy_above_hull_meV_per_atom": 0, "magnetic_order": "none"}, "notes_on_the_results": {"notes": ["The remaining notes are on the crystal's structure and ground state.", "The ground state's Fermi level lies about 0.3 eV below a gap of about 1.7 eV, with 1 hole between them for every 19 atoms.", "The crystal comes out as a metal with its U, which suits insulators: a U favours moments, and an order of charges or orbitals that would open a gap can be missed."]}, "run_times": {"this_property": ["Our DFT code, r²SCAN+U+rVV10 single point with Bader charges (19 atoms, 160 k-points): 61 s on 16 vCPUs (Intel Xeon)."]}}